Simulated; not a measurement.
{"series": "On ZnF₂(110), one Zn atom takes one py after another", "what_changes": "their number", "about": "These values are gathered from the members' own records, and the series may have further members that aren't given here. A pair of members is compared in the methods that have both. The methods disagree on it if two put it in opposite orders, each by more than any stated margin, and it's otherwise too close to tell if one is within that margin. Signs are counted likewise. A percentage is null where the mean size is within the margin. Agreement between methods doesn't show that they're right.", "quantities": [{"quantity": "the energy to take up the last ligand, in eV", "methods_and_checks": ["A model of a step in thermal atomic layer etching. Materials and reagents are varied systematically, so this pair needn't be a known or workable etch. Each value is the energy of its equation's right side less the left, so a large positive one is a very unfavourable step. What isn't in square brackets is a gas. Each gas is the one written molecule, though some would condense or form dimers, as those of Al and Ga do strongly. Plane-wave PAW DFT, with no zero-point terms. Learned potentials proposed the structures, r²SCAN+rVV10 converged them, and any other method is a single point on those. RPBE has no dispersion term, so can put a state that dispersion binds, as it does a large adsorbed molecule, far too high. This sort of step hasn't been checked against measurements on surfaces. With two or more ligands on the atom, one search alone can miss a far lower form. "], "members": [{"member": "1", "note": "[surface] + pyridine → [Zn with 1 py]. py is pyridine.", "r²SCAN+rVV10": -1.75, "HSE06-D3(BJ)": -1.63, "rev-vdW-DF2": -1.55, "RPBE": -0.73, "ωB97M-V": -1.68}, {"member": "2", "note": "[Zn with 1 py] + pyridine → [Zn with 2 py]. py is pyridine. By a learned potential, the surface with 2 py on its Zn atom is metastable by about 0.8 eV.", "r²SCAN+rVV10": -0.59, "HSE06-D3(BJ)": -0.56, "rev-vdW-DF2": -0.59, "RPBE": 0.21, "ωB97M-V": -0.68}], "agreement": {"margin": 0.03, "all methods but RPBE": {"on_each_member's_sign": {"agree": 2, "disagree": 0}, "on_each_pair's_order": {"agree": 1, "disagree": 0}}, "all methods": {"on_each_member's_sign": {"agree": 1, "disagree": 1}, "on_each_pair's_order": {"agree": 1, "disagree": 0}}, "HSE06-D3(BJ) against r²SCAN+rVV10": {"on_each_member's_sign": {"agree": 2, "disagree": 0}, "on_each_pair's_order": {"agree": 1, "disagree": 0}, "mean_difference": 0.075, "mean_absolute_difference_as_percent_of_the_mean_size": 6.4, "mean_absolute_difference_in_changes_between_members_as_percent_of_their_mean_size": 7.8}, "rev-vdW-DF2 against r²SCAN+rVV10": {"on_each_member's_sign": {"agree": 2, "disagree": 0}, "on_each_pair's_order": {"agree": 1, "disagree": 0}, "mean_difference": 0.1, "mean_absolute_difference_as_percent_of_the_mean_size": 8.5, "mean_absolute_difference_in_changes_between_members_as_percent_of_their_mean_size": 17.2}, "ωB97M-V against r²SCAN+rVV10": {"on_each_member's_sign": {"agree": 2, "disagree": 0}, "on_each_pair's_order": {"agree": 1, "disagree": 0}, "mean_difference": -0.01, "mean_absolute_difference_as_percent_of_the_mean_size": 6.8, "mean_absolute_difference_in_changes_between_members_as_percent_of_their_mean_size": 13.8}, "RPBE against r²SCAN+rVV10": {"on_each_member's_sign": {"agree": 1, "disagree": 1}, "on_each_pair's_order": {"agree": 1, "disagree": 0}, "mean_difference": 0.91, "mean_absolute_difference_as_percent_of_the_mean_size": 77.8, "mean_absolute_difference_in_changes_between_members_as_percent_of_their_mean_size": 19.0}}}, {"quantity": "the energy for the atom to leave with its ligands, in eV", "methods_and_checks": ["A model of a step in thermal atomic layer etching. Materials and reagents are varied systematically, so this pair needn't be a known or workable etch. Each value is the energy of its equation's right side less the left, so a large positive one is a very unfavourable step. What isn't in square brackets is a gas. Each gas is the one written molecule, though some would condense or form dimers, as those of Al and Ga do strongly. Plane-wave PAW DFT, with no zero-point terms. Learned potentials proposed the structures, r²SCAN+rVV10 converged them, and any other method is a single point on those. RPBE has no dispersion term, so can put a state that dispersion binds, as it does a large adsorbed molecule, far too high. This sort of step hasn't been checked against measurements on surfaces. With two or more ligands on the atom, one search alone can miss a far lower form. "], "members": [{"member": "1", "note": "[Zn with 1 py] → [vacancy] + ZnF₂(py). In r²SCAN+rVV10 the vacancy can heal by 0.7 eV.", "r²SCAN+rVV10": 4.58, "HSE06-D3(BJ)": 4.09, "rev-vdW-DF2": 3.61, "RPBE": 1.79, "ωB97M-V": 4.39}, {"member": "2", "note": "[Zn with 2 py] → [vacancy] + ZnF₂(py)₂. By a learned potential, the surface with 2 py on its Zn atom is metastable by about 0.8 eV. In r²SCAN+rVV10 the vacancy can heal by 0.7 eV.", "r²SCAN+rVV10": 4.18, "HSE06-D3(BJ)": 3.73, "rev-vdW-DF2": 3.36, "RPBE": 1.08, "ωB97M-V": 4.13}], "agreement": {"margin": 0.03, "all methods but RPBE": {"on_each_member's_sign": {"agree": 2, "disagree": 0}, "on_each_pair's_order": {"agree": 1, "disagree": 0}}, "all methods": {"on_each_member's_sign": {"agree": 2, "disagree": 0}, "on_each_pair's_order": {"agree": 1, "disagree": 0}}, "HSE06-D3(BJ) against r²SCAN+rVV10": {"on_each_member's_sign": {"agree": 2, "disagree": 0}, "on_each_pair's_order": {"agree": 1, "disagree": 0}, "mean_difference": -0.47, "mean_absolute_difference_as_percent_of_the_mean_size": 10.7, "mean_absolute_difference_in_changes_between_members_as_percent_of_their_mean_size": 10.0}, "rev-vdW-DF2 against r²SCAN+rVV10": {"on_each_member's_sign": {"agree": 2, "disagree": 0}, "on_each_pair's_order": {"agree": 1, "disagree": 0}, "mean_difference": -0.895, "mean_absolute_difference_as_percent_of_the_mean_size": 20.4, "mean_absolute_difference_in_changes_between_members_as_percent_of_their_mean_size": 37.5}, "ωB97M-V against r²SCAN+rVV10": {"on_each_member's_sign": {"agree": 2, "disagree": 0}, "on_each_pair's_order": {"agree": 1, "disagree": 0}, "mean_difference": -0.12, "mean_absolute_difference_as_percent_of_the_mean_size": 2.7, "mean_absolute_difference_in_changes_between_members_as_percent_of_their_mean_size": 35.0}, "RPBE against r²SCAN+rVV10": {"on_each_member's_sign": {"agree": 2, "disagree": 0}, "on_each_pair's_order": {"agree": 1, "disagree": 0}, "mean_difference": -2.94, "mean_absolute_difference_as_percent_of_the_mean_size": 67.2, "mean_absolute_difference_in_changes_between_members_as_percent_of_their_mean_size": 77.5}}}, {"quantity": "the energy of the whole removal from this site, in eV", "methods_and_checks": ["A model of a step in thermal atomic layer etching. Materials and reagents are varied systematically, so this pair needn't be a known or workable etch. Each value is the energy of its equation's right side less the left, so a large positive one is a very unfavourable step. What isn't in square brackets is a gas. Each gas is the one written molecule, though some would condense or form dimers, as those of Al and Ga do strongly. Plane-wave PAW DFT, with no zero-point terms. Learned potentials proposed the structures, r²SCAN+rVV10 converged them, and any other method is a single point on those. RPBE has no dispersion term, so can put a state that dispersion binds, as it does a large adsorbed molecule, far too high. This sort of step hasn't been checked against measurements on surfaces. With two or more ligands on the atom, one search alone can miss a far lower form. "], "members": [{"member": "1", "note": "[surface] + pyridine → [vacancy] + ZnF₂(py). In r²SCAN+rVV10 the vacancy can heal by 0.7 eV.", "r²SCAN+rVV10": 2.83, "HSE06-D3(BJ)": 2.46, "rev-vdW-DF2": 2.06, "RPBE": 1.06, "ωB97M-V": 2.71}, {"member": "2", "note": "[surface] + 2 pyridine → [vacancy] + ZnF₂(py)₂. In r²SCAN+rVV10 the vacancy can heal by 0.7 eV.", "r²SCAN+rVV10": 1.84, "HSE06-D3(BJ)": 1.55, "rev-vdW-DF2": 1.22, "RPBE": 0.56, "ωB97M-V": 1.77}], "agreement": {"margin": 0.03, "all methods but RPBE": {"on_each_member's_sign": {"agree": 2, "disagree": 0}, "on_each_pair's_order": {"agree": 1, "disagree": 0}}, "all methods": {"on_each_member's_sign": {"agree": 2, "disagree": 0}, "on_each_pair's_order": {"agree": 1, "disagree": 0}}, "HSE06-D3(BJ) against r²SCAN+rVV10": {"on_each_member's_sign": {"agree": 2, "disagree": 0}, "on_each_pair's_order": {"agree": 1, "disagree": 0}, "mean_difference": -0.33, "mean_absolute_difference_as_percent_of_the_mean_size": 14.1, "mean_absolute_difference_in_changes_between_members_as_percent_of_their_mean_size": 8.1}, "rev-vdW-DF2 against r²SCAN+rVV10": {"on_each_member's_sign": {"agree": 2, "disagree": 0}, "on_each_pair's_order": {"agree": 1, "disagree": 0}, "mean_difference": -0.695, "mean_absolute_difference_as_percent_of_the_mean_size": 29.8, "mean_absolute_difference_in_changes_between_members_as_percent_of_their_mean_size": 15.2}, "ωB97M-V against r²SCAN+rVV10": {"on_each_member's_sign": {"agree": 2, "disagree": 0}, "on_each_pair's_order": {"agree": 1, "disagree": 0}, "mean_difference": -0.095, "mean_absolute_difference_as_percent_of_the_mean_size": 4.1, "mean_absolute_difference_in_changes_between_members_as_percent_of_their_mean_size": 5.1}, "RPBE against r²SCAN+rVV10": {"on_each_member's_sign": {"agree": 2, "disagree": 0}, "on_each_pair's_order": {"agree": 1, "disagree": 0}, "mean_difference": -1.52, "mean_absolute_difference_as_percent_of_the_mean_size": 65.3, "mean_absolute_difference_in_changes_between_members_as_percent_of_their_mean_size": 49.5}}}, {"quantity": "the energy of the whole removal from the bulk crystal, in eV", "methods_and_checks": ["A model of a step in thermal atomic layer etching. Materials and reagents are varied systematically, so this pair needn't be a known or workable etch. Each value is the energy of its equation's right side less the left, so a large positive one is a very unfavourable step. What isn't in square brackets is a gas. Each gas is the one written molecule, though some would condense or form dimers, as those of Al and Ga do strongly. Plane-wave PAW DFT, with no zero-point terms. Learned potentials proposed the structures, r²SCAN+rVV10 converged them, and any other method is a single point on those. RPBE has no dispersion term, so can put a state that dispersion binds, as it does a large adsorbed molecule, far too high. This sort of step hasn't been checked against measurements on surfaces. With two or more ligands on the atom, one search alone can miss a far lower form. "], "members": [{"member": "1", "note": "[Zn's share of the crystal] + pyridine → ZnF₂(py).", "r²SCAN+rVV10": 1.66, "HSE06-D3(BJ)": 1.45, "rev-vdW-DF2": 1.14, "RPBE": 0.51, "ωB97M-V": 1.58}, {"member": "2", "note": "[Zn's share of the crystal] + 2 pyridine → ZnF₂(py)₂.", "r²SCAN+rVV10": 0.66, "HSE06-D3(BJ)": 0.54, "rev-vdW-DF2": 0.3, "RPBE": 0.01, "ωB97M-V": 0.64}], "agreement": {"margin": 0.03, "all methods but RPBE": {"on_each_member's_sign": {"agree": 2, "disagree": 0}, "on_each_pair's_order": {"agree": 1, "disagree": 0}}, "all methods": {"on_each_member's_sign": {"agree": 1, "disagree": 0, "too_close_to_tell": 1}, "on_each_pair's_order": {"agree": 1, "disagree": 0}}, "HSE06-D3(BJ) against r²SCAN+rVV10": {"on_each_member's_sign": {"agree": 2, "disagree": 0}, "on_each_pair's_order": {"agree": 1, "disagree": 0}, "mean_difference": -0.165, "mean_absolute_difference_as_percent_of_the_mean_size": 14.2, "mean_absolute_difference_in_changes_between_members_as_percent_of_their_mean_size": 9.0}, "rev-vdW-DF2 against r²SCAN+rVV10": {"on_each_member's_sign": {"agree": 2, "disagree": 0}, "on_each_pair's_order": {"agree": 1, "disagree": 0}, "mean_difference": -0.44, "mean_absolute_difference_as_percent_of_the_mean_size": 37.9, "mean_absolute_difference_in_changes_between_members_as_percent_of_their_mean_size": 16.0}, "ωB97M-V against r²SCAN+rVV10": {"on_each_member's_sign": {"agree": 2, "disagree": 0}, "on_each_pair's_order": {"agree": 1, "disagree": 0}, "mean_difference": -0.05, "mean_absolute_difference_as_percent_of_the_mean_size": 4.3, "mean_absolute_difference_in_changes_between_members_as_percent_of_their_mean_size": 6.0}, "RPBE against r²SCAN+rVV10": {"on_each_member's_sign": {"agree": 1, "disagree": 0, "too_close_to_tell": 1}, "on_each_pair's_order": {"agree": 1, "disagree": 0}, "mean_difference": -0.9, "mean_absolute_difference_as_percent_of_the_mean_size": 77.6, "mean_absolute_difference_in_changes_between_members_as_percent_of_their_mean_size": 50.0}}}]}